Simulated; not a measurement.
{"material": "P2₁2₁2₁ KAs(001) on P4mm BaTiO₃(100)", "family": "junctions of semiconductors and insulators", "design": {"substrate": "BaTiO3", "film": "KAs", "fit": 1}, "method": "One abrupt interface between two stoichiometric slabs in vacuum, at 0 K, with the film strained to the substrate. Indices are on the axes of each space group's standard setting. Each crystal was relaxed beforehand in r²SCAN+rVV10 in VASP. The learned potential PET-MAD ranked its faces and endings, and with D3 chose the arrangement, and but for magnetic metals and some other magnets set the film's thinning and inner displacements and each slab's far face, which DFT holds as they are. r²SCAN+rVV10 in our DFT code (PAW, 480 eV, dipole correction) relaxed up to 6 Å on each side of the interface, and the same atoms of each slab alone, for up to three pairs of endings. The values are those of the pair with the highest work of separation less the cost of its two cuts, which is the potential's less what the bare slabs gain in DFT. Band edges are those of the unstrained bulk crystals in HSE06, plus any spin–orbit shift from r²SCAN in VASP, lined up by the atoms' potentials in each slab's middle, and followed to the interface along any field there.", "check_against_measurements": {"summary": "The valence offsets were compared with published measurements on 103 pairs, whatever face was measured, and the conduction offsets on 40, many of them derived from measured gaps. They were 0.91 and 0.93 eV off (root mean square). Half of the valence offsets were within 0.38 eV, but 19 missed by over 1 eV, and the worst by 3.9 eV. Sorted afterwards, those with a face that is said to be made neutral by a partly filled plane, or with a warning of a field, did no better than predicting no change, and those with a gap of over 6 eV were about 1.2 eV off. The work and the dipole are unchecked. About a fifth of the library was added after this comparison: most of its magnets, ordered alloys and semimetals, every crystal of over 24 atoms, and those with Pr, Nd or a noble gas.", "properties": {"valence offset": {"bar": "missed, with a mean error in a change of 0.92 eV, against a bar of 0.35 and 1.76 for predicting no change", "least_change_taken_as_resolved": "0.95 eV"}, "conduction offset": {"bar": "missed, with a mean error in a change of 0.70 eV, against a bar of 0.35 and 1.42 for predicting no change", "least_change_taken_as_resolved": "0.95 eV"}}}, "warnings": ["Nothing tests how far the two crystals would react in time, or whether this interface could be grown. Other faces, endings or oxygen contents can give very different values."], "caution": "Some of these results are doubtful; see the notes after them.", "substrate": {"formula": "BaTiO3", "space_group": "P4mm", "lattice_lengths_A": [3.976, 3.976, 4.038], "face": "(100)", "cells_in_the_ending": 1, "outer_planes_before_relaxing": "TiO₂, BaO at 2.0 Å", "on_the_relaxed_bare_face": "each element's outermost atom lies at a depth of 0.0 Å for O, 0.1 Å for Ti and 1.9 Å for Ba", "hse06_gap_eV": 3.28, "r2scan_rvv10_gap_without_spin_orbit_coupling_eV": 2.21, "spin_orbit_coupling_included": true, "bare_ionisation_energy_eV": 7.46, "bare_electron_affinity_eV": 4.17}, "film": {"formula": "KAs", "space_group": "P2_12_12_1", "lattice_lengths_A": [6.401, 6.633, 11.551], "face": "(001)", "cells_in_the_ending": 1, "outer_planes_before_relaxing": "K, As at 1.2 Å, K at 1.5 Å, As at 2.1 Å", "on_the_relaxed_bare_face": "each element's outermost atom lies at a depth of 0.0 Å for K and 1.0 Å for As", "note": "The lattice lengths are the unstrained crystal's, and the bare levels the strained film's.", "hse06_gap_eV": 1.35, "r2scan_rvv10_gap_without_spin_orbit_coupling_eV": 1.0, "spin_orbit_coupling_included": true, "bare_ionisation_energy_eV": 2.09, "bare_electron_affinity_eV": 0.74}, "fit": "2 cells of KAs(001) on 5 of BaTiO₃(100), with [1-10] along [02-1], in 80.3 Å² and 189 atoms; the film is strained by −1.6% and −4.0% in the plane and +2.2% along its normal", "values": {"valence_offset_eV": 3.12, "conduction_offset_eV": 1.18, "work_of_separation_J_per_m2": 0.77, "shortest_distance_across_A": 2.62, "interface_dipole_eV": -2.25, "alignment": "staggered (type II), with the lower conduction edge in BaTiO₃ and the higher valence edge in KAs"}, "standard_errors": {"valence_offset_eV": 0.2, "conduction_offset_eV": 0.2, "interface_dipole_eV": 0.2}, "definitions": {"valence_offset_eV": "The film's valence edge less the substrate's.", "conduction_offset_eV": "The film's conduction edge less the substrate's.", "work_of_separation_J_per_m2": "The energy to part the interface into two relaxed slabs, with the film still strained.", "shortest_distance_across_A": "The shortest distance between an atom of the substrate and one of the film.", "interface_dipole_eV": "How far joining raises the film's levels against the substrate's, from where a common vacuum level puts them.", "standard_errors": "Rough allowances for tied endings, a field in a slab, charge in r²SCAN's bands or a semimetal's gap on the k-mesh. They aren't statistical, and leave out the method's own error."}, "search": ["the learned potential PET-MAD, with D3's dispersion, relaxed 32 placings of 2 pairs of endings, and has a work of separation of 0.93 J/m² for this one", "BaTiO₃ ends, before relaxing and in one cell of its face, in TiO₂, BaO at 2.0 Å", "KAs ends, before relaxing and in one cell of its face, in K, As at 1.2 Å, K at 1.5 Å, As at 2.1 Å", "KAs is chiral, and the search may have laid it in either hand"], "other_endings": ["in the same DFT with BaTiO₃ ending in BaO, TiO₂ at 2.0 Å, which ranks 0.44 J/m² behind: valence offset +1.70 eV, conduction offset −0.24 eV, dipole −0.04 eV and work of separation 0.33 J/m², with a bare ionisation energy of 3.83 eV for BaTiO₃ and K–O nearest across (its joined cell's furthest atom, of K, moved 1.45 Å; less sure, for a rearranged joined cell)"], "bonding": "shortest distance across 2.62 Å (K–O, the film's atom first); contacts within 1.17 times their covalent radii and 0.7 Å of both atoms' shortest: K–O 19.9 per nm² at 2.62–3.14 Å, K–Ti 1.2 per nm² at 3.27 Å", "structure": {"cell_A": [[-7.952, 4.038, 0.0], [-3.976, -8.076, 0.0], [0.0, 0.0, 56.0]], "symbols": "Ba O Ti O O Ba O Ti O O Ba O Ti O O Ba O Ti O O Ba O Ti O O Ba O Ti O O Ba O Ti O O Ba O Ti O O Ba O Ti O O Ba O Ti O O Ba O Ti O O Ba O Ti O O Ba O Ti O O Ba O Ti O O Ba O Ti O O Ba O Ti O O Ba O Ti O O Ba O Ti O O Ba O Ti O O Ba O Ti O O Ba O Ti O O Ba O Ti O O Ba O Ti O O Ba O Ti O O Ba O Ti O O K As K As As K As K K As K As As K As K K As K As As K As K K As K As As K As K K As K As As K As K K As K As As K As K K As K As As K As K K As K As As K As K", "substrate_atoms": 125, "positions_from_the_learned_potential_A": [[-7.94, -4.02, 6.87], [-5.97, -2.07, 6.82], [-5.95, -1.96, 8.72], [-5.97, -0.07, 8.73], [-7.96, -2.06, 8.73], [-7.95, -4.02, 10.77], [-5.97, -2.07, 10.76], [-5.96, -1.95, 12.73], [-5.96, -0.08, 12.73], [-7.95, -2.06, 12.73], [-7.95, -4.03, 14.72], [-5.96, -2.06, 14.72], [-5.96, -1.95, 16.71], [-5.96, -0.08, 16.71], [-7.95, -2.06, 16.71], [-7.95, -4.03, 18.7], [-5.96, -2.06, 18.7], [-6.01, -1.96, 20.61], [-5.95, -0.1, 20.69], [-7.91, -2.07, 20.71], [-7.94, -4.04, 22.69], [-5.93, -2.06, 22.72], [-6.03, -1.98, 24.55], [-5.9, -0.17, 24.79], [-7.89, -2.08, 24.68], [-7.94, 0.02, 6.87], [-5.97, 1.97, 6.82], [-5.95, 2.07, 8.72], [-9.94, -4.11, 8.73], [-7.96, 1.98, 8.73], [-7.95, 0.01, 10.77], [-5.97, 1.97, 10.76], [-5.96, 2.09, 12.73], [-9.94, -4.12, 12.73], [-7.95, 1.97, 12.73], [-7.95, 0.01, 14.72], [-5.96, 1.97, 14.72], [-5.96, 2.09, 16.71], [-9.94, -4.12, 16.71], [-7.95, 1.97, 16.71], [-7.95, 0.01, 18.7], [-5.96, 1.97, 18.7], [-6.0, 2.08, 20.6], [-9.93, -4.13, 20.7], [-7.92, 1.97, 20.71], [-7.98, 0.02, 22.71], [-5.93, 1.93, 22.68], [-5.95, 2.08, 24.49], [-9.87, -4.16, 24.61], [-7.78, 1.93, 24.82], [-3.97, -4.02, 6.87], [-2.0, -2.07, 6.82], [-1.97, -1.96, 8.72], [-1.99, -0.07, 8.73], [-3.98, -2.06, 8.73], [-3.97, -4.02, 10.77], [-1.99, -2.07, 10.76], [-1.99, -1.95, 12.73], [-1.99, -0.08, 12.73], [-3.98, -2.06, 12.73], [-3.98, -4.03, 14.72], [-1.99, -2.06, 14.72], [-1.99, -1.95, 16.71], [-1.99, -0.08, 16.71], [-3.98, -2.06, 16.71], [-3.98, -4.03, 18.7], [-1.99, -2.06, 18.7], [-2.02, -1.97, 20.61], [-1.97, -0.1, 20.7], [-3.93, -2.08, 20.72], [-3.97, -4.03, 22.71], [-1.96, -2.06, 22.8], [-2.08, -1.93, 24.66], [-1.95, -0.12, 24.81], [-3.92, -2.12, 24.81], [-3.97, 0.02, 6.87], [-5.97, -6.11, 6.82], [-5.95, -6.0, 8.72], [-5.97, -4.11, 8.73], [-3.98, 1.98, 8.73], [-3.97, 0.01, 10.77], [-5.97, -6.1, 10.76], [-5.96, -5.99, 12.73], [-5.96, -4.12, 12.73], [-3.98, 1.97, 12.73], [-3.98, 0.01, 14.72], [-5.96, -6.1, 14.72], [-5.96, -5.99, 16.71], [-5.96, -4.12, 16.71], [-3.98, 1.97, 16.71], [-3.98, 0.01, 18.7], [-5.96, -6.1, 18.7], [-6.0, -6.0, 20.6], [-5.94, -4.14, 20.7], [-3.94, 1.96, 20.7], [-3.98, -0.03, 22.69], [-5.93, -6.14, 22.72], [-6.02, -6.02, 24.53], [-5.91, -4.19, 24.68], [-3.91, 1.89, 24.73], [-3.97, -8.06, 6.87], [-9.95, -2.07, 6.82], [-9.92, -1.96, 8.72], [-9.94, -0.07, 8.73], [-3.98, -6.1, 8.73], [-3.97, -8.06, 10.77], [-9.94, -2.07, 10.76], [-9.94, -1.95, 12.73], [-9.94, -0.08, 12.73], [-3.98, -6.1, 12.73], [-3.98, -8.06, 14.72], [-9.94, -2.06, 14.72], [-9.94, -1.95, 16.71], [-9.94, -0.08, 16.71], [-3.98, -6.1, 16.71], [-3.98, -8.06, 18.7], [-9.94, -2.06, 18.7], [-9.99, -1.96, 20.6], [-9.92, -0.09, 20.7], [-3.94, -6.11, 20.7], [-0.02, -0.03, 22.71], [-9.95, -2.05, 22.69], [-9.98, -2.0, 24.51], [-9.91, -0.19, 24.79], [-3.9, -6.19, 24.83], [-1.72, 0.78, 49.18], [-10.86, -1.9, 48.1], [-2.48, -2.78, 47.82], [-5.0, -4.79, 47.33], [-3.2, 0.01, 46.33], [-11.8, -4.05, 45.79], [-6.29, -5.9, 45.51], [-3.39, -4.74, 44.33], [-2.27, -1.1, 43.43], [-11.18, -4.25, 42.24], [-5.91, -5.45, 41.92], [-5.25, 2.66, 41.31], [-1.04, -0.1, 40.5], [-10.34, -2.11, 39.9], [-1.9, -2.21, 39.57], [-6.82, 2.69, 38.38], [-5.9, -7.07, 37.53], [-2.95, -5.94, 36.34], [-2.26, -2.73, 36.02], [-4.91, -4.77, 35.41], [-3.15, 0.01, 34.6], [-11.74, -4.04, 33.99], [-6.26, -5.95, 33.67], [-3.33, -4.81, 32.48], [-2.23, -1.25, 31.82], [-11.24, -4.21, 30.58], [-6.04, -5.27, 30.1], [-9.3, -5.23, 29.38], [-1.29, 0.05, 29.14], [-11.36, -4.16, 26.75], [-1.93, -2.02, 28.08], [-7.99, -0.15, 26.57], [-7.69, -1.24, 49.18], [-4.9, 0.12, 48.1], [-8.45, -4.8, 47.82], [-6.99, 1.27, 47.33], [-9.16, -2.01, 46.33], [-5.83, -2.03, 45.79], [-8.28, 0.15, 45.51], [-5.38, 1.32, 44.33], [-8.23, -3.12, 43.43], [-5.22, -2.24, 42.24], [-7.9, 0.61, 41.92], [-3.26, -3.4, 41.31], [-7.01, -2.12, 40.5], [-4.38, -0.09, 39.9], [-7.87, -4.23, 39.57], [-4.84, -3.36, 38.38], [-7.88, -1.02, 37.53], [-4.94, 0.12, 36.34], [-8.22, -4.74, 36.02], [-6.9, 1.29, 35.41], [-9.11, -2.01, 34.6], [-5.78, -2.03, 33.99], [-8.25, 0.1, 33.67], [-5.32, 1.25, 32.48], [-8.43, -2.69, 31.23], [-5.05, -2.27, 30.49], [-7.65, 0.68, 30.01], [-3.04, -3.49, 29.67], [-6.58, -2.1, 28.58], [-4.07, 0.2, 26.99], [-8.0, -3.94, 27.81], [-4.23, -4.07, 26.73]], "relaxed_positions_A": [[-7.94, -4.02, 6.87], [-5.97, -2.07, 6.82], [-5.95, -1.96, 8.72], [-5.97, -0.07, 8.73], [-7.96, -2.06, 8.73], [-7.95, -4.02, 10.77], [-5.97, -2.07, 10.76], [-5.96, -1.95, 12.73], [-5.96, -0.08, 12.73], [-7.95, -2.06, 12.73], [-7.95, -4.03, 14.72], [-5.96, -2.06, 14.72], [-5.96, -1.95, 16.71], [-5.96, -0.08, 16.71], [-7.95, -2.06, 16.71], [-7.95, -4.03, 18.7], [-5.96, -2.06, 18.7], [-5.98, -1.96, 20.63], [-5.96, -0.09, 20.7], [-7.94, -2.08, 20.71], [-7.94, -4.04, 22.69], [-5.93, -2.06, 22.73], [-6.04, -1.99, 24.56], [-5.91, -0.17, 24.79], [-7.9, -2.09, 24.66], [-7.94, 0.02, 6.87], [-5.97, 1.97, 6.82], [-5.95, 2.07, 8.72], [-9.94, -4.11, 8.73], [-7.96, 1.98, 8.73], [-7.95, 0.01, 10.77], [-5.97, 1.97, 10.76], [-5.96, 2.09, 12.73], [-9.94, -4.12, 12.73], [-7.95, 1.97, 12.73], [-7.95, 0.01, 14.72], [-5.96, 1.97, 14.72], [-5.96, 2.09, 16.71], [-9.94, -4.12, 16.71], [-7.95, 1.97, 16.71], [-7.95, 0.01, 18.7], [-5.96, 1.97, 18.7], [-5.97, 2.07, 20.62], [-9.94, -4.13, 20.71], [-7.94, 1.96, 20.71], [-7.97, 0.02, 22.72], [-5.95, 1.93, 22.7], [-5.95, 2.08, 24.51], [-9.87, -4.17, 24.61], [-7.8, 1.92, 24.82], [-3.97, -4.02, 6.87], [-2.0, -2.07, 6.82], [-1.97, -1.96, 8.72], [-1.99, -0.07, 8.73], [-3.98, -2.06, 8.73], [-3.97, -4.02, 10.77], [-1.99, -2.07, 10.76], [-1.99, -1.95, 12.73], [-1.99, -0.08, 12.73], [-3.98, -2.06, 12.73], [-3.98, -4.03, 14.72], [-1.99, -2.06, 14.72], [-1.99, -1.95, 16.71], [-1.99, -0.08, 16.71], [-3.98, -2.06, 16.71], [-3.98, -4.03, 18.7], [-1.99, -2.06, 18.7], [-2.0, -1.97, 20.63], [-1.98, -0.1, 20.71], [-3.96, -2.08, 20.71], [-3.96, -4.03, 22.72], [-1.97, -2.07, 22.82], [-2.07, -1.93, 24.69], [-1.95, -0.12, 24.82], [-3.92, -2.12, 24.8], [-3.97, 0.02, 6.87], [-5.97, -6.11, 6.82], [-5.95, -6.0, 8.72], [-5.97, -4.11, 8.73], [-3.98, 1.98, 8.73], [-3.97, 0.01, 10.77], [-5.97, -6.1, 10.76], [-5.96, -5.99, 12.73], [-5.96, -4.12, 12.73], [-3.98, 1.97, 12.73], [-3.98, 0.01, 14.72], [-5.96, -6.1, 14.72], [-5.96, -5.99, 16.71], [-5.96, -4.12, 16.71], [-3.98, 1.97, 16.71], [-3.98, 0.01, 18.7], [-5.96, -6.1, 18.7], [-5.97, -6.0, 20.62], [-5.95, -4.14, 20.71], [-3.96, 1.96, 20.7], [-3.98, -0.04, 22.71], [-5.94, -6.14, 22.73], [-6.02, -6.02, 24.55], [-5.92, -4.19, 24.69], [-3.92, 1.88, 24.73], [-3.97, -8.06, 6.87], [-9.95, -2.07, 6.82], [-9.92, -1.96, 8.72], [-9.94, -0.07, 8.73], [-3.98, -6.1, 8.73], [-3.97, -8.06, 10.77], [-9.94, -2.07, 10.76], [-9.94, -1.95, 12.73], [-9.94, -0.08, 12.73], [-3.98, -6.1, 12.73], [-3.98, -8.06, 14.72], [-9.94, -2.06, 14.72], [-9.94, -1.95, 16.71], [-9.94, -0.08, 16.71], [-3.98, -6.1, 16.71], [-3.98, -8.06, 18.7], [-9.94, -2.06, 18.7], [-9.96, -1.96, 20.62], [-9.93, -0.08, 20.71], [-3.97, -6.12, 20.7], [-0.02, -0.03, 22.72], [-9.96, -2.05, 22.71], [-9.97, -2.01, 24.53], [-9.92, -0.19, 24.8], [-3.91, -6.19, 24.82], [-1.78, 0.81, 49.14], [-10.92, -1.86, 48.06], [-2.54, -2.74, 47.78], [-5.06, -4.75, 47.29], [-3.26, 0.05, 46.29], [-11.86, -4.01, 45.75], [-6.35, -5.87, 45.47], [-3.45, -4.7, 44.29], [-2.33, -1.06, 43.39], [-11.24, -4.22, 42.2], [-5.97, -5.41, 41.88], [-5.3, 2.7, 41.27], [-1.1, -0.06, 40.46], [-10.4, -2.07, 39.86], [-1.96, -2.18, 39.54], [-6.88, 2.73, 38.34], [-5.96, -7.04, 37.49], [-3.01, -5.9, 36.3], [-2.31, -2.69, 35.98], [-4.97, -4.73, 35.37], [-3.21, 0.04, 34.56], [-11.8, -4.01, 33.96], [-6.32, -5.92, 33.63], [-3.39, -4.77, 32.44], [-2.25, -1.25, 31.83], [-11.27, -4.18, 30.45], [-6.11, -5.27, 30.13], [-9.35, -5.3, 29.27], [-1.37, 0.04, 29.1], [-11.46, -4.12, 26.7], [-1.89, -2.05, 28.0], [-7.96, -0.12, 26.55], [-7.75, -1.21, 49.14], [-4.96, 0.15, 48.06], [-8.51, -4.76, 47.78], [-7.05, 1.31, 47.29], [-9.22, -1.97, 46.29], [-5.89, -2.0, 45.75], [-8.34, 0.19, 45.47], [-5.44, 1.35, 44.29], [-8.29, -3.08, 43.39], [-5.27, -2.2, 42.2], [-7.96, 0.65, 41.88], [-3.32, -3.36, 41.27], [-7.06, -2.08, 40.46], [-4.43, -0.05, 39.86], [-7.92, -4.2, 39.54], [-4.9, -3.33, 38.34], [-7.94, -0.98, 37.49], [-5.0, 0.16, 36.3], [-8.28, -4.71, 35.98], [-6.96, 1.33, 35.37], [-9.17, -1.98, 34.56], [-5.84, -1.99, 33.96], [-8.31, 0.14, 33.63], [-5.38, 1.29, 32.44], [-8.44, -2.75, 31.25], [-5.08, -2.21, 30.45], [-7.7, 0.63, 30.05], [-3.12, -3.43, 29.59], [-6.55, -2.14, 28.49], [-4.09, 0.15, 26.97], [-8.08, -3.89, 27.73], [-4.17, -4.1, 26.67]], "largest_force_eV_per_A": 0.066}, "notes_on_the_results": {"warnings": ["The slab of BaTiO₃ carries a field, by which its levels are put 0.27 eV lower at the interface than in its middle. The values are less sure for that.", "In r²SCAN's narrower gaps the two crystals' bands overlap, so charge that passes between them may make the offsets too small.", "The joined cell has rearranged, moving an atom of K in KAs by 3.1 Å, and another search could end elsewhere."]}, "run_times": ["structure search with the learned potential PET-MAD and D3 (189 atoms): 427 s on 16 vCPUs (AMD EPYC).", "r²SCAN+rVV10 potentials and edges of a bulk crystal in our DFT code, 2 runs (5 to 16 atoms): 7 to 16 s each on 16 vCPUs (Intel Xeon).", "HSE06 band edges of a bulk crystal in our DFT code, 2 runs (5 to 16 atoms): 13 to 14 s each on 16 vCPUs (AMD EPYC, Intel Xeon).", "r²SCAN+rVV10 relaxation of a slab in our DFT code, 5 runs (64 to 189 atoms): 70 to 675 s each on 16 vCPUs (AMD EPYC, Intel Xeon).", "r²SCAN+rVV10 single point of a slab in our DFT code, 2 runs (189 atoms): 307 to 403 s each on 60 vCPUs (AMD EPYC).", "r²SCAN+rVV10 single point of a slab in our DFT code, 3 runs (64 to 125 atoms): 75 to 130 s each on 16 vCPUs (AMD EPYC)."]}